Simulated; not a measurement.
{"material": "P4mm BaTiO₃(110) on Pnma Sr₂Sn(001)", "family": "junctions of semiconductors and insulators", "design": {"substrate": "Sr2Sn", "film": "BaTiO3", "fit": 1}, "method": "One abrupt interface between two stoichiometric slabs in vacuum, at 0 K, with the film strained to the substrate. Each crystal was relaxed beforehand in r²SCAN+rVV10 in VASP. The learned potential PET-MAD ranked its faces and endings, and with D3 chose the arrangement, and but for a ferromagnet set the film's thinning and inner displacements and each slab's far face, which DFT holds as they are. r²SCAN+rVV10 in our DFT code (PAW, 480 eV, dipole correction) relaxed up to 6 Å on each side of the interface, and the same atoms of each slab alone, for up to three pairs of endings. The values are those of the pair with the highest work of separation less what its two cuts cost in the potential. Band edges are those of the unstrained bulk crystals in HSE06, plus any spin–orbit shift from r²SCAN in VASP, lined up by the atoms' potentials in each slab's middle, and followed to the interface along any field there.", "check_against_measurements": {"summary": "The valence offsets were compared with published measurements on 103 pairs, whatever face was measured, and the conduction offsets on 40, many of them derived from measured gaps. They were 0.91 and 0.93 eV off (root mean square). Half of the valence offsets were within 0.38 eV, but 19 missed by over 1 eV, and the worst by 3.9 eV. Sorted afterwards, those with a face that is said to be made neutral by a partly filled plane, or with a warning of a field, did no better than predicting no change, and those with a gap of over 6 eV were about 1.2 eV off. The work and the dipole are unchecked. About a fifth of the library was added after this comparison: most of its magnets, ordered alloys and semimetals, every crystal of over 24 atoms, and those with Pr, Nd or a noble gas.", "properties": {"valence offset": {"bar": "missed, with a mean error in a change of 0.92 eV, against a bar of 0.35 and 1.76 for predicting no change", "least_change_taken_as_resolved": "0.95 eV"}, "conduction offset": {"bar": "missed, with a mean error in a change of 0.70 eV, against a bar of 0.35 and 1.42 for predicting no change", "least_change_taken_as_resolved": "0.95 eV"}}}, "known_limit": "An outer plane is only partly filled on BaTiO₃(110) (which keeps O of a plane of O₂). Such a face's bare levels may be far from a real surface's, and so may the line-up where the crystals hardly bond. The comparison with measurements didn't count these among its partly filled polar planes.", "warnings": ["Nothing tests whether the two crystals would react, or whether this interface could be grown. Other faces, endings or oxygen contents can give very different values."], "caution": "Some of these results are doubtful; see the notes after them.", "substrate": {"formula": "Sr2Sn", "space_group": "Pnma", "lattice_lengths_A": [8.388, 5.35, 10.078], "face": "(001)", "cells_in_the_ending": 1, "outer_planes_before_relaxing": "Sr, Sn at 0.7 Å, Sr at 1.1 Å, Sr at 2.6 Å", "hse06_gap_eV": 0.53, "spin_orbit_coupling_included": true, "bare_ionisation_energy_eV": 2.69, "bare_electron_affinity_eV": 2.16}, "film": {"formula": "BaTiO3", "space_group": "P4mm", "lattice_lengths_A": [3.976, 3.976, 4.038], "face": "(110)", "cells_in_the_ending": 1, "outer_planes_before_relaxing": "O, BaTiO at 1.4 Å, O₂ at 2.8 Å", "hse06_gap_eV": 3.28, "spin_orbit_coupling_included": true, "bare_ionisation_energy_eV": 7.06, "bare_electron_affinity_eV": 3.77}, "fit": "2 cells of BaTiO₃(110) on 1 of Sr₂Sn(001), with [1-10] along [010], in 44.9 Å² and 100 atoms; the film is strained by +3.9% and −4.9% in the plane and +0.5% along its normal", "values": {"valence_offset_eV": -3.7, "conduction_offset_eV": -0.95, "work_of_separation_J_per_m2": 1.0, "shortest_distance_across_A": 2.39, "interface_dipole_eV": 0.67, "alignment": "a broken gap (type III), with the lower conduction edge in BaTiO₃ and the higher valence edge in Sr₂Sn"}, "standard_errors": {"valence_offset_eV": 0.2, "conduction_offset_eV": 0.2}, "definitions": {"valence_offset_eV": "The film's valence edge less the substrate's.", "conduction_offset_eV": "The film's conduction edge less the substrate's.", "work_of_separation_J_per_m2": "The energy to part the interface into two relaxed slabs, with the film still strained.", "shortest_distance_across_A": "The shortest distance between an atom of the substrate and one of the film.", "interface_dipole_eV": "How far joining raises the film's levels against the substrate's, from where a common vacuum level puts them.", "standard_errors": "Rough allowances for tied endings, a field in a slab or charge in r²SCAN's bands. They aren't statistical, and leave out the method's own error."}, "search": ["the learned potential PET-MAD, with D3's dispersion, relaxed 32 placings, and has a work of separation of 1.12 J/m² for this one", "Sr₂Sn ends, before relaxing and in one cell of its face, in Sr, Sn at 0.7 Å, Sr at 1.1 Å, Sr at 2.6 Å", "BaTiO₃ ends, before relaxing and in one cell of its face, in O, BaTiO at 1.4 Å, O₂ at 2.8 Å"], "other_endings": [], "bonding": "shortest distance across 2.39 Å (O–Sr, the film's atom first); contacts within 1.17 times their covalent radii and 0.7 Å of both atoms' shortest: O–Sr 8.9 per nm² at 2.39–2.80 Å, Ba–Sn 2.2 per nm² at 3.79 Å", "structure": {"cell_A": [[5.35, 0.0, 0.0], [0.0, 8.388, 0.0], [0.0, 0.0, 57.6]], "symbols": "Sr Sn Sr Sr Sn Sr Sr Sn Sr Sr Sn Sr Sr Sn Sr Sr Sn Sr Sr Sn Sr Sr Sn Sr Sr Sn Sr Sr Sn Sr O Ba Ti O O O Ba Ti O O O Ba Ti O O O Ba Ti O O O Ba Ti O O O Ba Ti O O O Ba Ti O O O Ba Ti O O O Ba Ti O O O Ba Ti O O O Ba Ti O O O Ba Ti O O O Ba Ti O O O Ba Ti O O", "substrate_atoms": 30, "positions_from_the_learned_potential_A": [[4.01, 3.94, 6.62], [1.34, 2.15, 7.36], [1.33, 7.22, 7.33], [4.01, 1.19, 9.03], [4.01, 6.26, 9.25], [1.34, 4.05, 10.11], [1.34, 8.21, 11.47], [4.01, 2.11, 12.22], [4.01, 5.5, 12.55], [1.34, 2.88, 14.04], [1.34, 6.28, 14.37], [4.01, 0.18, 15.12], [4.01, 4.37, 16.51], [1.34, 2.09, 17.26], [1.34, 7.08, 17.59], [4.01, 1.31, 19.08], [4.01, 6.3, 19.41], [1.34, 4.02, 20.16], [1.34, 8.21, 21.55], [4.01, 2.11, 22.3], [4.01, 5.5, 22.63], [1.34, 2.88, 24.12], [1.34, 6.28, 24.45], [4.01, 0.18, 25.2], [4.05, 4.35, 26.61], [1.31, 2.06, 27.29], [1.34, 7.11, 27.71], [3.89, 1.24, 29.23], [4.06, 6.21, 29.38], [1.73, 4.17, 30.22], [1.0, 6.09, 50.98], [5.04, 8.1, 50.08], [2.16, 5.9, 49.66], [2.39, 4.06, 49.74], [3.8, 6.15, 48.54], [1.05, 6.07, 48.25], [2.27, 8.07, 46.95], [4.9, 5.89, 47.0], [4.94, 4.08, 47.0], [0.94, 6.09, 45.57], [3.62, 6.09, 45.58], [4.93, 8.07, 44.16], [2.23, 5.9, 44.15], [2.28, 4.07, 44.16], [3.62, 6.09, 42.75], [0.94, 6.09, 42.75], [2.26, 8.07, 41.33], [4.91, 5.9, 41.33], [4.95, 4.07, 41.34], [0.94, 6.09, 39.92], [3.62, 6.09, 39.93], [4.93, 8.07, 38.51], [2.23, 5.9, 38.5], [2.28, 4.07, 38.51], [3.57, 6.09, 37.03], [0.9, 6.08, 37.11], [2.27, 8.07, 35.72], [4.9, 5.91, 35.69], [4.92, 4.07, 35.62], [1.01, 6.13, 34.41], [3.76, 6.12, 34.12], [4.93, 8.01, 32.65], [2.1, 5.98, 32.97], [2.23, 4.12, 32.87], [0.9, 6.02, 31.67], [1.0, 1.9, 50.98], [5.04, 3.9, 50.08], [2.16, 1.71, 49.66], [2.39, 8.26, 49.74], [3.8, 1.95, 48.54], [1.05, 1.88, 48.25], [2.27, 3.88, 46.95], [4.9, 1.69, 47.0], [4.94, 8.27, 47.0], [0.94, 1.9, 45.57], [3.62, 1.9, 45.58], [4.93, 3.88, 44.16], [2.23, 1.7, 44.15], [2.28, 8.27, 44.16], [3.62, 1.9, 42.75], [0.94, 1.9, 42.75], [2.26, 3.88, 41.33], [4.91, 1.7, 41.33], [4.95, 8.27, 41.34], [0.94, 1.9, 39.92], [3.62, 1.9, 39.93], [4.93, 3.88, 38.51], [2.23, 1.7, 38.5], [2.28, 8.27, 38.51], [3.63, 1.89, 37.05], [0.96, 1.89, 37.01], [2.24, 3.89, 35.69], [4.94, 1.71, 35.69], [4.95, 8.29, 35.63], [0.8, 1.93, 34.02], [3.56, 1.9, 34.27], [4.82, 3.96, 32.82], [2.35, 1.66, 32.97], [2.25, 8.22, 32.9], [3.16, 2.09, 31.36]], "relaxed_positions_A": [[4.01, 3.94, 6.62], [1.34, 2.15, 7.36], [1.33, 7.22, 7.33], [4.01, 1.19, 9.03], [4.01, 6.26, 9.25], [1.34, 4.05, 10.11], [1.34, 8.21, 11.47], [4.01, 2.11, 12.22], [4.01, 5.5, 12.55], [1.34, 2.88, 14.04], [1.34, 6.28, 14.37], [4.01, 0.18, 15.12], [4.01, 4.37, 16.51], [1.34, 2.09, 17.26], [1.34, 7.08, 17.59], [4.01, 1.31, 19.08], [4.01, 6.3, 19.41], [1.34, 4.02, 20.16], [1.34, 8.21, 21.55], [4.01, 2.11, 22.3], [4.01, 5.5, 22.63], [1.34, 2.88, 24.12], [1.34, 6.28, 24.45], [4.01, 0.18, 25.2], [4.03, 4.34, 26.62], [1.28, 2.08, 27.32], [1.32, 7.12, 27.7], [3.87, 1.24, 29.24], [4.04, 6.2, 29.45], [1.72, 4.14, 30.21], [1.02, 6.09, 50.96], [5.05, 8.09, 50.05], [2.17, 5.9, 49.63], [2.41, 4.06, 49.71], [3.82, 6.14, 48.51], [1.07, 6.06, 48.23], [2.29, 8.06, 46.93], [4.91, 5.88, 46.98], [4.96, 4.07, 46.98], [0.96, 6.09, 45.55], [3.63, 6.09, 45.55], [4.95, 8.06, 44.13], [2.25, 5.89, 44.13], [2.3, 4.07, 44.14], [3.63, 6.09, 42.72], [0.96, 6.09, 42.73], [2.27, 8.06, 41.31], [4.92, 5.89, 41.3], [4.97, 4.07, 41.31], [0.96, 6.09, 39.9], [3.63, 6.09, 39.9], [4.95, 8.06, 38.48], [2.25, 5.89, 38.48], [2.3, 4.07, 38.49], [3.59, 6.09, 37.02], [0.92, 6.08, 37.1], [2.28, 8.07, 35.69], [4.91, 5.9, 35.66], [4.94, 4.06, 35.62], [1.02, 6.12, 34.39], [3.76, 6.11, 34.13], [4.94, 8.02, 32.66], [2.11, 5.98, 32.92], [2.22, 4.11, 32.84], [0.9, 6.0, 31.64], [1.02, 1.89, 50.96], [5.05, 3.9, 50.05], [2.17, 1.7, 49.63], [2.41, 8.25, 49.71], [3.82, 1.94, 48.51], [1.07, 1.87, 48.23], [2.29, 3.87, 46.93], [4.91, 1.69, 46.98], [4.96, 8.27, 46.98], [0.96, 1.89, 45.55], [3.63, 1.89, 45.55], [4.95, 3.87, 44.13], [2.25, 1.69, 44.13], [2.3, 8.26, 44.14], [3.63, 1.89, 42.72], [0.96, 1.89, 42.73], [2.27, 3.87, 41.31], [4.92, 1.69, 41.3], [4.97, 8.26, 41.31], [0.96, 1.89, 39.9], [3.63, 1.89, 39.9], [4.95, 3.87, 38.48], [2.25, 1.69, 38.48], [2.3, 8.26, 38.49], [3.64, 1.89, 37.05], [0.97, 1.89, 37.0], [2.25, 3.89, 35.66], [4.96, 1.7, 35.67], [4.96, 8.27, 35.62], [0.81, 1.93, 34.02], [3.56, 1.9, 34.27], [4.83, 3.95, 32.82], [2.35, 1.67, 32.95], [2.26, 8.22, 32.88], [3.21, 2.08, 31.37]], "largest_force_eV_per_A": 0.024}, "notes_on_the_results": {"warnings": ["The slab of BaTiO₃ carries a field, by which its levels are put 0.48 eV lower at the interface than in its middle. The values are less sure for that.", "In the slab of BaTiO₃, the elements' potentials have shifted from the bulk's by amounts that differ by 0.41 eV, and their mean places its edges.", "In r²SCAN's narrower gaps the two crystals' bands overlap, so charge that passes between them may make the offsets too small.", "The interface has rearranged, moving an atom of O in BaTiO₃ by 2.3 Å. The work includes that, and another search could end elsewhere."]}, "run_times": ["structure search with the learned potential PET-MAD and D3 (100 atoms): 160 s on 16 vCPUs (AMD EPYC).", "r²SCAN+rVV10 potentials and edges of a bulk crystal in our DFT code, 2 runs (5 to 12 atoms): 5 to 7 s each on 16 vCPUs (AMD EPYC, Intel Xeon).", "HSE06 band edges of a bulk crystal in our DFT code, 2 runs (5 to 12 atoms): 14 to 15 s each on 16 vCPUs (Intel Xeon).", "r²SCAN+rVV10 relaxation of a slab in our DFT code, 3 runs (30 to 100 atoms): 34 to 244 s each on 16 vCPUs (AMD EPYC).", "r²SCAN+rVV10 single point of a slab in our DFT code, 3 runs (30 to 100 atoms): 31 to 133 s each on 16 vCPUs (AMD EPYC, Intel Xeon)."]}